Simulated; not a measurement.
{"material": "P4₂/mnm CoF₂(100) on P2₁/c Ca₃WO₆(010)", "family": "junctions of semiconductors and insulators", "design": {"substrate": "Ca3WO6", "film": "CoF2", "fit": 1}, "method": "One abrupt interface between two stoichiometric slabs in vacuum, at 0 K, with the film strained to the substrate. Indices are on the axes of each space group's standard setting. Each crystal was relaxed beforehand in r²SCAN+rVV10 in VASP. The learned potential PET-MAD ranked its faces and endings, and with D3 chose the arrangement, and but for magnetic metals and some other magnets set the film's thinning and inner displacements and each slab's far face, which DFT holds as they are. r²SCAN+rVV10 in our DFT code (PAW, 480 eV, dipole correction) relaxed up to 6 Å on each side of the interface, and the same atoms of each slab alone, for up to three pairs of endings. The values are those of the pair with the highest work of separation less the cost of its two cuts, which is the potential's less what the bare slabs gain in DFT. Band edges are those of the unstrained bulk crystals in HSE06, plus any spin–orbit shift from r²SCAN in VASP, lined up by the atoms' potentials in each slab's middle, and followed to the interface along any field there.", "check_against_measurements": {"summary": "The valence offsets were compared with published measurements on 103 pairs, whatever face was measured, and the conduction offsets on 40, many of them derived from measured gaps. They were 0.91 and 0.93 eV off (root mean square). Half of the valence offsets were within 0.38 eV, but 19 missed by over 1 eV, and the worst by 3.9 eV. Sorted afterwards, those with a face that is said to be made neutral by a partly filled plane, or with a warning of a field, did no better than predicting no change, and those with a gap of over 6 eV were about 1.2 eV off. The work and the dipole are unchecked. About a fifth of the library was added after this comparison: most of its magnets, ordered alloys and semimetals, every crystal of over 24 atoms, and those with Pr, Nd or a noble gas.", "properties": {"valence offset": {"bar": "missed, with a mean error in a change of 0.92 eV, against a bar of 0.35 and 1.76 for predicting no change", "least_change_taken_as_resolved": "0.95 eV"}, "conduction offset": {"bar": "missed, with a mean error in a change of 0.70 eV, against a bar of 0.35 and 1.42 for predicting no change", "least_change_taken_as_resolved": "0.95 eV"}}}, "warnings": ["HSE06 can miss a magnet's gap by over 1 eV. It makes those of iron(III)'s and chromium(III)'s oxides too wide, and those of manganese(II)'s compounds too narrow.", "Nothing tests how far the two crystals would react in time, or whether this interface could be grown. Other faces, endings or oxygen contents can give very different values."], "caution": "Some of these results are doubtful; see the notes after them.", "substrate": {"formula": "Ca3WO6", "space_group": "P2_1/c", "lattice_lengths_A": [5.518, 5.811, 9.664], "face": "(010)", "cells_in_the_ending": 1, "outer_planes_before_relaxing": "O, O at 0.6 Å, CaO at 1.3 Å, CaW at 1.6 Å (the cut goes through a plane of O₂, and leaves it partly filled, with O)", "on_the_relaxed_bare_face": "each element's outermost atom lies at a depth of 0.0 Å for O, 1.3 Å for Ca and 1.3 Å for W", "hse06_gap_eV": 4.62, "r2scan_rvv10_gap_without_spin_orbit_coupling_eV": 3.63, "spin_orbit_coupling_included": true, "bare_ionisation_energy_eV": 7.42, "bare_electron_affinity_eV": 2.8}, "film": {"formula": "CoF2", "space_group": "P4_2/mnm", "lattice_lengths_A": [4.632, 4.632, 3.179], "face": "(100)", "cells_in_the_ending": 1, "outer_planes_before_relaxing": "F, Co at 0.9 Å, F at 1.8 Å, F at 2.3 Å", "on_the_relaxed_bare_face": "each element's outermost atom lies at a depth of 0.0 Å for F and 0.9 Å for Co", "space_group_note": "The group is that without the spins. The cell was relaxed in a magnetic order of lower symmetry.", "note": "The lattice lengths are the unstrained crystal's, and the bare levels the strained film's.", "hse06_gap_eV": 4.97, "r2scan_rvv10_gap_without_spin_orbit_coupling_eV": 1.71, "spin_orbit_coupling_included": false, "bare_ionisation_energy_eV": 7.99, "bare_electron_affinity_eV": 3.03}, "fit": "3 cells of CoF₂(100) on 1 of Ca₃WO₆(010), with [01-1] along [100], in 44.0 Å² and 142 atoms; the film is strained by +1.7% and −2.1% in the plane and +0.5% along its normal", "values": {"valence_offset_eV": 0.31, "conduction_offset_eV": 0.65, "work_of_separation_J_per_m2": 1.76, "shortest_distance_across_A": 1.9, "interface_dipole_eV": 0.88, "alignment": "staggered (type II), with the lower conduction edge in Ca₃WO₆ and the higher valence edge in CoF₂"}, "standard_errors": {"work_of_separation_J_per_m2": 0.03, "valence_offset_eV": 0.35, "conduction_offset_eV": 0.35, "interface_dipole_eV": 0.38, "shortest_distance_across_A": 0.02}, "definitions": {"valence_offset_eV": "The film's valence edge less the substrate's.", "conduction_offset_eV": "The film's conduction edge less the substrate's.", "work_of_separation_J_per_m2": "The energy to part the interface into two relaxed slabs, with the film still strained.", "shortest_distance_across_A": "The shortest distance between an atom of the substrate and one of the film.", "interface_dipole_eV": "How far joining raises the film's levels against the substrate's, from where a common vacuum level puts them.", "standard_errors": "Rough allowances for tied endings, a field in a slab, charge in r²SCAN's bands or a semimetal's gap on the k-mesh. They aren't statistical, and leave out the method's own error."}, "search": ["the learned potential PET-MAD, with D3's dispersion, relaxed 32 placings of 2 pairs of endings, and has a work of separation of 1.81 J/m² for this one", "Ca₃WO₆ ends, before relaxing and in one cell of its face, in O, O at 0.6 Å, CaO at 1.3 Å, CaW at 1.6 Å (the cut goes through a plane of O₂, and leaves it partly filled, with O)", "CoF₂ ends, before relaxing and in one cell of its face, in F, Co at 0.9 Å, F at 1.8 Å, F at 2.3 Å", "the potential has no spin, and was given Zn in place of Co"], "other_endings": ["in the same DFT with Ca₃WO₆ ending in O₂, CaO at 1.0 Å, CaW at 1.3 Å, CaO at 1.6 Å, which ranks 0.02 J/m² behind: valence offset +1.00 eV, conduction offset +1.35 eV, dipole +1.64 eV and work of separation 1.69 J/m², with a bare ionisation energy of 7.36 eV for Ca₃WO₆ and Co–O nearest across (its joined cell's furthest atom, of F, moved 1.53 Å; less sure, for a rearranged joined cell and the start of a reaction or of mixing)", "another pair of endings ties with the first, in this ranking or in the potential's alone, so its values could have come first"], "bonding": "shortest distance across 1.90 Å (Co–O, the film's atom first); contacts within 1.17 times their covalent radii and 0.7 Å of both atoms' shortest: Co–O 4.5 per nm² at 1.90–1.97 Å, F–Ca 9.1 per nm² at 2.22–2.38 Å", "magnetism": ["bulk CoF₂ is antiferromagnetic, with 2.7 µB on Co, which came lowest from 7 collinear starts in VASP's r²SCAN before it was relaxed; longer and non-collinear orders weren't tried, and the real crystal's may differ", "in our DFT code's spheres, which differ from VASP's, its magnetic atoms nearest the interface have 2.5 to 2.6 µB on Co, against 2.5 µB on Co at the bare face; inside the slab they have 2.6 µB on Co", "CoF₂'s cells are counted as magnetic ones, and its slab's moments needn't cancel", "with spins started as in the bulk, the joined cell has 0.0 µB, and its parts 0.0"], "moments_of_the_structures_atoms_bohr_magnetons": [0.0, -0.0, 0.0, 0.0, 0.0, -0.0, -0.0, 0.0, -0.0, -0.0, 0.0, 0.0, -0.0, 0.0, -0.0, 0.0, -0.0, 0.0, 0.0, 0.0, 0.0, 0.0, -0.0, 0.0, -0.0, 0.0, 0.0, -0.0, -0.0, 0.0, 0.0, 0.0, 0.0, 0.0, 0.0, 0.0, -0.0, 0.0, 0.0, 0.0, 0.0, 0.0, 0.0, 0.0, 0.0, 0.0, 0.0, 0.0, 0.0, 0.0, 0.0, 0.0, 0.0, 0.0, 0.0, 0.0, 0.0, 0.0, 0.0, 0.01, 0.0, 0.0, 0.0, 0.0, -0.0, 0.0, 0.0, -0.0, 0.07, 0.06, -0.09, -2.53, -0.01, 0.02, 2.58, 0.02, -0.02, -2.58, -0.02, 0.02, 2.58, 0.02, -0.02, -2.58, -0.02, 0.02, 2.58, 0.02, -0.02, -2.58, -0.02, 0.02, 2.47, 0.04, -0.09, -2.53, -0.01, 0.02, 2.58, 0.02, -0.02, -2.58, -0.02, 0.02, 2.58, 0.02, -0.02, -2.58, -0.02, 0.02, 2.58, 0.02, -0.02, -2.57, -0.02, 0.03, 2.56, 0.08, -0.09, -2.53, -0.01, 0.02, 2.58, 0.02, -0.02, -2.58, -0.02, 0.02, 2.58, 0.02, -0.02, -2.58, -0.02, 0.02, 2.58, 0.02, -0.02, -2.58, -0.04, 0.04, 2.57, 0.06], "structure": {"cell_A": [[5.518, 0.0, 0.0], [-0.049, 7.967, 0.0], [0.0, 0.0, 53.76]], "symbols": "O O Ca O Ca W O Ca O O O O Ca O Ca W O Ca O O O O Ca O Ca W O Ca O O O O Ca O Ca W O Ca O O O O Ca O Ca W O Ca O O O O Ca O Ca W O Ca O O O O Ca O Ca W O Ca O O F Co F F Co F F Co F F Co F F Co F F Co F F Co F F Co F F Co F F Co F F Co F F Co F F Co F F Co F F Co F F Co F F Co F F Co F F Co F F Co F F Co F F Co F F Co F F Co F", "substrate_atoms": 70, "positions_from_the_learned_potential_A": [[3.75, 7.2, 7.32], [1.15, 0.31, 7.84], [-0.03, 6.35, 8.6], [3.4, 1.78, 8.46], [2.85, 3.92, 8.9], [2.74, 7.96, 8.57], [2.14, 6.03, 9.01], [0.05, 1.69, 9.3], [4.23, 7.63, 9.89], [4.71, 4.48, 9.92], [1.78, 0.38, 10.4], [1.51, 3.42, 10.58], [2.77, 6.13, 11.23], [4.82, 2.17, 11.42], [5.46, 7.93, 11.73], [5.49, 3.96, 11.66], [0.62, 5.74, 11.94], [2.61, 1.91, 11.96], [3.92, 4.43, 12.59], [3.63, 7.4, 12.96], [0.9, 3.42, 13.26], [1.19, 0.4, 13.55], [5.39, 6.02, 14.21], [3.39, 1.79, 14.25], [2.73, 3.98, 14.56], [2.76, 0.0, 14.56], [2.08, 6.17, 14.87], [0.08, 1.94, 14.91], [4.28, 7.56, 15.58], [4.57, 4.55, 15.86], [1.84, 0.57, 16.17], [1.55, 3.58, 16.45], [2.81, 5.93, 17.12], [4.87, 2.19, 17.16], [0.0, 0.0, 17.47], [-0.02, 3.98, 17.47], [0.6, 5.78, 17.78], [2.65, 2.04, 17.82], [3.92, 4.39, 18.48], [3.63, 7.4, 18.77], [0.9, 3.42, 19.07], [1.19, 0.4, 19.36], [5.39, 6.02, 20.03], [3.39, 1.79, 20.06], [2.73, 3.98, 20.37], [2.76, 0.0, 20.37], [2.08, 6.17, 20.68], [0.08, 1.94, 20.72], [4.28, 7.56, 21.39], [4.57, 4.55, 21.68], [1.84, 0.56, 21.96], [1.54, 3.55, 22.25], [2.84, 5.96, 22.96], [4.88, 2.18, 22.95], [-0.04, 7.95, 23.27], [-0.02, 3.98, 23.27], [0.63, 5.76, 23.57], [2.67, 1.99, 23.63], [3.92, 4.4, 24.29], [3.72, 7.39, 24.6], [0.85, 3.43, 24.9], [1.27, 0.39, 25.08], [5.38, 6.01, 25.81], [3.42, 1.82, 25.77], [2.68, 3.99, 26.14], [2.71, 7.95, 26.22], [2.07, 6.22, 26.45], [0.02, 1.8, 26.4], [4.39, 7.57, 27.18], [1.93, 0.78, 27.67], [0.99, 6.51, 46.44], [2.37, 7.51, 45.5], [2.31, 5.54, 44.63], [1.38, 0.27, 43.99], [3.34, 4.8, 43.11], [3.5, 6.66, 42.21], [0.74, 6.66, 41.67], [2.39, 7.46, 40.76], [2.21, 5.62, 39.85], [1.32, 0.31, 39.36], [3.33, 4.8, 38.44], [3.52, 6.64, 37.52], [0.76, 6.64, 37.03], [2.39, 7.46, 36.11], [2.21, 5.62, 35.19], [1.32, 0.31, 34.7], [3.33, 4.8, 33.78], [3.51, 6.65, 32.84], [0.73, 6.6, 32.34], [2.33, 7.45, 31.47], [2.22, 5.64, 30.37], [1.08, 0.25, 30.15], [5.0, 7.74, 28.97], [4.46, 4.52, 27.4], [2.86, 1.2, 46.44], [4.24, 2.19, 45.5], [4.18, 0.23, 44.63], [3.2, 2.93, 43.99], [5.16, 7.46, 43.11], [5.37, 1.35, 42.21], [2.61, 1.35, 41.67], [4.27, 2.15, 40.76], [4.08, 0.31, 39.85], [3.14, 2.96, 39.36], [5.15, 7.46, 38.44], [5.39, 1.33, 37.52], [2.63, 1.33, 37.03], [4.27, 2.15, 36.11], [4.08, 0.31, 35.19], [3.14, 2.96, 34.7], [5.15, 7.46, 33.78], [5.4, 1.3, 32.84], [2.63, 1.34, 32.36], [4.32, 2.15, 31.47], [3.89, 0.32, 30.45], [3.17, 2.93, 30.09], [1.58, 2.0, 29.2], [5.15, 1.84, 28.57], [4.69, 3.86, 46.44], [0.55, 4.85, 45.5], [0.48, 2.89, 44.63], [5.03, 5.58, 43.99], [1.51, 2.15, 43.11], [1.67, 4.0, 42.21], [4.43, 4.0, 41.67], [0.57, 4.8, 40.76], [0.38, 2.96, 39.85], [4.97, 5.62, 39.36], [1.51, 2.15, 38.44], [1.7, 3.98, 37.52], [4.46, 3.98, 37.03], [0.57, 4.8, 36.11], [0.38, 2.96, 35.19], [4.97, 5.62, 34.7], [1.51, 2.15, 33.78], [1.7, 4.01, 32.85], [4.43, 4.06, 32.28], [0.58, 4.84, 31.37], [0.49, 3.0, 30.62], [4.95, 5.75, 29.82], [3.45, 4.65, 29.16], [1.85, 3.78, 28.17]], "relaxed_positions_A": [[3.75, 7.2, 7.32], [1.15, 0.31, 7.84], [-0.03, 6.35, 8.6], [3.4, 1.78, 8.46], [2.85, 3.92, 8.9], [2.74, 7.96, 8.57], [2.14, 6.03, 9.01], [0.05, 1.69, 9.3], [4.23, 7.63, 9.89], [4.71, 4.48, 9.92], [1.78, 0.38, 10.4], [1.51, 3.42, 10.58], [2.77, 6.13, 11.23], [4.82, 2.17, 11.42], [5.46, 7.93, 11.73], [5.49, 3.96, 11.66], [0.62, 5.74, 11.94], [2.61, 1.91, 11.96], [3.92, 4.43, 12.59], [3.63, 7.4, 12.96], [0.9, 3.42, 13.26], [1.19, 0.4, 13.55], [5.39, 6.02, 14.21], [3.39, 1.79, 14.25], [2.73, 3.98, 14.56], [2.76, 0.0, 14.56], [2.08, 6.17, 14.87], [0.08, 1.94, 14.91], [4.28, 7.56, 15.58], [4.57, 4.55, 15.86], [1.84, 0.57, 16.17], [1.55, 3.58, 16.45], [2.81, 5.93, 17.12], [4.87, 2.19, 17.16], [0.0, 0.0, 17.47], [-0.02, 3.98, 17.47], [0.6, 5.78, 17.78], [2.65, 2.04, 17.82], [3.92, 4.39, 18.48], [3.63, 7.4, 18.77], [0.9, 3.42, 19.07], [1.19, 0.4, 19.36], [5.39, 6.02, 20.03], [3.39, 1.79, 20.06], [2.73, 3.98, 20.37], [2.76, 0.0, 20.37], [2.08, 6.17, 20.68], [0.08, 1.94, 20.72], [4.28, 7.56, 21.39], [4.57, 4.55, 21.68], [1.84, 0.56, 21.97], [1.55, 3.57, 22.27], [2.83, 5.96, 22.95], [4.88, 2.19, 22.96], [-0.04, 7.96, 23.26], [-0.02, 3.98, 23.27], [0.63, 5.77, 23.58], [2.67, 2.01, 23.62], [3.92, 4.42, 24.29], [3.71, 7.4, 24.61], [0.85, 3.43, 24.91], [1.25, 0.38, 25.1], [5.38, 6.01, 25.8], [3.41, 1.81, 25.76], [2.68, 3.98, 26.13], [2.7, 7.95, 26.21], [2.07, 6.21, 26.48], [0.01, 1.8, 26.41], [4.39, 7.58, 27.18], [1.95, 0.81, 27.66], [1.0, 6.53, 46.41], [2.37, 7.52, 45.48], [2.31, 5.56, 44.6], [1.38, 0.29, 43.96], [3.34, 4.82, 43.08], [3.5, 6.67, 42.18], [0.74, 6.67, 41.64], [2.4, 7.47, 40.73], [2.21, 5.63, 39.82], [1.32, 0.32, 39.33], [3.33, 4.82, 38.41], [3.52, 6.65, 37.49], [0.76, 6.65, 37.0], [2.4, 7.47, 36.08], [2.21, 5.63, 35.16], [1.32, 0.32, 34.67], [3.33, 4.82, 33.75], [3.52, 6.66, 32.83], [0.75, 6.6, 32.34], [2.35, 7.45, 31.44], [2.24, 5.62, 30.4], [1.1, 0.26, 30.16], [5.0, 7.69, 28.98], [4.47, 4.49, 27.39], [2.87, 1.22, 46.41], [4.24, 2.21, 45.48], [4.18, 0.24, 44.6], [3.21, 2.94, 43.96], [5.16, 7.47, 43.08], [5.37, 1.36, 42.18], [2.61, 1.36, 41.64], [4.27, 2.16, 40.73], [4.08, 0.32, 39.82], [3.15, 2.98, 39.33], [5.16, 7.47, 38.41], [5.39, 1.34, 37.49], [2.64, 1.34, 37.0], [4.27, 2.16, 36.08], [4.08, 0.32, 35.16], [3.15, 2.98, 34.67], [5.16, 7.47, 33.75], [5.4, 1.32, 32.84], [2.64, 1.33, 32.36], [4.31, 2.15, 31.44], [3.93, 0.33, 30.47], [3.15, 2.96, 30.09], [1.56, 2.0, 29.19], [5.13, 1.78, 28.6], [4.69, 3.87, 46.41], [0.55, 4.86, 45.48], [0.49, 2.9, 44.6], [5.03, 5.6, 43.96], [1.52, 2.16, 43.08], [1.68, 4.02, 42.18], [4.44, 4.02, 41.64], [0.57, 4.82, 40.73], [0.39, 2.98, 39.82], [4.97, 5.63, 39.33], [1.51, 2.16, 38.41], [1.7, 4.0, 37.49], [4.46, 4.0, 37.0], [0.57, 4.82, 36.08], [0.39, 2.98, 35.16], [4.97, 5.63, 34.67], [1.51, 2.16, 33.75], [1.68, 4.02, 32.85], [4.45, 4.04, 32.3], [0.58, 4.84, 31.37], [0.49, 3.0, 30.62], [4.98, 5.74, 29.83], [3.45, 4.69, 29.11], [1.84, 3.79, 28.17]], "largest_force_eV_per_A": 0.061}, "notes_on_the_results": {"warnings": ["Ca₃WO₆'s bare levels, and so the dipole, are those of its partly filled plane, and may be far from a real surface's. So may the line-up, where the crystals hardly bond.", "CoF₂'s d shells can be filled in several ways of nearly equal energy, and no lower one was sought, in the bulk or in a slab. Its gap and the work are less sure for that.", "The joined cell has rearranged, moving an atom of F in CoF₂ by 2.5 Å, and another search could end elsewhere.", "The crystals have begun to react or mix, and the values include that. These atoms have lost at least half of their shortest bonds to their own crystal, and are bonded to the other: 1 F of CoF₂ (from Co to Ca)."]}, "run_times": ["structure search with the learned potential PET-MAD and D3 (142 atoms): 407 s on 16 vCPUs (AMD EPYC).", "r²SCAN+rVV10 potentials and edges of a bulk crystal in our DFT code, 2 runs (6 to 20 atoms): 6 to 10 s each on 16 vCPUs (AMD EPYC, Intel Xeon).", "HSE06 band edges of a bulk crystal in our DFT code (20 atoms): 14 s on 60 vCPUs (Intel Xeon).", "HSE06 band edges of a bulk crystal in our DFT code (6 atoms): 8 s on 16 vCPUs (AMD EPYC).", "r²SCAN+rVV10 relaxation of a slab in our DFT code, 5 runs (70 to 142 atoms): 81 to 1,954 s each on 16 vCPUs (AMD EPYC).", "r²SCAN+rVV10 single point of a slab in our DFT code, 2 runs (142 atoms): 379 to 510 s each on 60 vCPUs (AMD EPYC, Intel Xeon).", "r²SCAN+rVV10 single point of a slab in our DFT code, 3 runs (70 to 72 atoms): 69 to 232 s each on 16 vCPUs (AMD EPYC, Intel Xeon)."]}